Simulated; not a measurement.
{"reaction": "Ir(C2H4)(acac) + H2 → IrH2(C2H4)(acac)", "what": "Oxidative addition in the gas: the metal inserts into the H–H bond of H2.", "abbreviations": {"acac": "acetylacetonate, C5H7O2"}, "about": "One reaction of two uncharged molecules in the gas. The first is a precursor for atomic layer or chemical vapour deposition, a fragment of one or the product of its earlier exchanges, and the other a co-reactant, etchant, by-product or radical that it may meet. Such reactions run where doses overlap, and are only analogues of those on a surface. The reaction was listed by rule, so the same pair may react faster in another way, and its molecules may never have been made. Each is taken as a monomer, though some, such as BH3 and many of Al's, dimerise. Formulas show which atoms are joined, and no multiple bonds.", "method": {"program": "PySCF 2.15.1, in Gaussian basis sets with density fitting. Elements beyond Kr have scalar-relativistic core potentials, and lighter ones no relativity.", "search": "The learned potential OrbMol-v2 searched each molecule's shapes, conformers and spins. It sought the path from random guesses with the bonds half made, and by drawing the free molecules together, and followed each saddle down on both sides. Isomers of one complex are taken to interconvert freely.", "structures": "The lowest few forms of each molecule and the lowest path's saddles were relaxed in ωB97X-D3(BJ), in def2-TZVP with def2-SVP on C and H. So were that path's intermediates, and the reactants' complex and the deepest one where the potential binds them by over 34 kJ/mol, in one whole spin. That functional also gave the harmonic vibrations (by finite differences), the dipoles, the Mayer bond orders and the Hirshfeld charges, whose free atoms are spherical, spin-restricted Hartree–Fock ones.", "energies": "Single points on those structures in def2-TZVPD, with no counterpoise correction. ωB97M-V is the main method, and each molecule has the spin that is lowest in it. Open shells are unrestricted, and so is a singlet saddle, pair's complex or molecule with a partly filled d shell, where ωB97X-D3(BJ) finds that lower. Those states were tested for stability only in that functional, from which the others start. The d⁰ molecules of Cr, Ru and Os were tested too, unless a doubt says otherwise, but are taken as open shells only where all four functionals prefer that by 8 kJ/mol or more, since exact exchange favours it. Other singlet molecules are restricted and untested. r²SCAN has no exact exchange, and usually puts barriers too low. Spin–orbit coupling is left out, but for the levels of free O, OH and halogen atoms, which are from separate first-order PBE0 runs in our DFT code.", "thermal_terms": "Ideal gases at 1 bar, of rigid rotors with unscaled harmonic vibrations, each in one conformer. The entropy of modes under about 100 cm⁻¹ is damped by Grimme's formula. All the methods share these terms.", "rates": "Transition-state theory from the free reactants over each saddle, with Eckart's tunnelling. That is in series with their meeting, as hard spheres 5 Å across, and with the products' parting, by detailed balance with such a meeting (or for a single product, with its falling apart at kT/h). They're forward rates, in the limit of high pressure, with any complex in a steady state. An error of 10 kJ/mol changes one eightfold at 300 °C. The shared entropies' error can be tenfold too, and isn't in the spread."}, "known_errors": ["Against measurements on small molecules, ωB97M-V missed three of our five marks. Its reaction enthalpies are off by 7 kJ/mol on average (8%) in 27 cases with no transition metal, which passed, and by 20 (24%) in 14 with one, which missed. Its 16 rates of abstraction are off threefold on average, which passed. Its 12 other rates are off twentyfold, and their changes between like cases by 106%, which missed. The worst are its only two of transition metals: Ti(NMe2)4 with NH3 is ten million times too slow, for no known reason, and Fe(CO)4 with H2, which changes spin, 20,000 times too fast. Its 20 activation energies are off by 7 kJ/mol (42%), which missed. In that order CCSD(T), which lacks that Ti case, is off by 6%, 16%, elevenfold, eightfold and 21%. Four more cases have no calculated rate. Nearly all the rates are of silanes and germanes, and none is of Mo, W, Ru, Rh or Ir, nor of an exchange between centres, a silylation, an addition to an oxo or a transfer of O.", "In 47 random cases with a rate, most of them small, a separate search from other random starts gave one over ten times higher in 1 (2%), by 300,000 times, and over ten times lower in 2.", "DFT refines only the potential's lowest saddle for a stage, unless that fails. "], "molecules": {"Ir(C2H4)(acac)": {"spin": "singlet", "charges_e": ["Ir +0.18"], "dipole_D": 2.6, "symmetry_number": 1}, "H2": {"spin": "singlet", "reacting_bonds": ["H–H 0.76 Å, order 1.00"], "dipole_D": 0.0, "symmetry_number": 2}, "IrH2(C2H4)(acac)": {"spin": "singlet", "reacting_bonds": ["Ir–H 1.55 Å, order 0.85"], "charges_e": ["Ir +0.16"], "dipole_D": 2.76, "symmetry_number": 1}}, "the_parted_bond_in_the_product": "H–H 1.45 Å, order 0.15", "reaction_enthalpy_at_298_K_kJ_mol": {"ωB97M-V": -174.4, "PW6B95-D3(BJ)": -164.3, "PBE0-D3(BJ)": -180.2, "r²SCAN-D4": -185.0, "range": "20.7 kJ/mol, 12% of their mean size", "signs": "agree"}, "of_which_zero_point_kJ_mol": 20.1, "reaction_entropy_at_298_K_J_mol_K": -122.5, "ωB97M-V_reaction_free_energy_at_1_bar_kJ_mol": {"100 °C": -128.7, "200 °C": -116.3, "300 °C": -103.8, "400 °C": -91.3}, "paths": [{"whole_spin": "singlet", "tries": 76, "path": "The lowest found. A lower one may exist.", "stages": [{"no_barrier": "On the potential the free reactants can fall together into the product with no barrier. ωB97X-D3(BJ) single points at 23 places on that approach, from +5 to -190 kJ/mol over those molecules in their lowest spins, show none over 4 kJ/mol, though one between two of them wouldn't show, and that functional and basis tend to bind more than ωB97M-V does."}]}], "rates": {"no_saddle": "The methods enter only by the reaction's free energy, so their agreement says nothing of the rate's error.", "°C": [100, 200, 300, 400], "log10_rate_constant_cm3_per_molecule_and_s": {"hard spheres": [-8.8, -8.8, -8.7, -8.7]}, "ωB97M-V_log10_chance_per_collision": [0.0, 0.0, 0.0, 0.0], "ωB97M-V_limited_at_300_°C_by": "the reactants' meeting, so this is only a ceiling, and the need to line up can make the real rate far lower"}, "doubts": ["A single product has to lose its energy in collisions, so at a reactor's low pressure the rate can be far lower, or the product may fall apart in another way."], "run_times": ["search over shapes, conformers and spins, with the learned potential OrbMol-v2, 3 runs (2 to 23 atoms): 12 to 99 s each on 4 vCPUs (Intel Xeon).", "ωB97X-D3(BJ) relaxations and vibrations, and single points in four functionals, in PySCF, 2 runs (21 to 23 atoms): 2,269 to 8,063 s each on 8 vCPUs (AMD EPYC).", "ωB97X-D3(BJ) relaxations and vibrations, and single points in four functionals, in PySCF (2 atoms): 8 s on 4 vCPUs (AMD EPYC).", "search for a reaction's path, with the learned potential OrbMol-v2 (23 atoms): 754 s on 16 vCPUs (AMD EPYC).", "ωB97X-D3(BJ) single points along a path, in PySCF (23 atoms): 883 s on 8 vCPUs (Intel Xeon)."]}